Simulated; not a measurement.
{"formula": "HfPtSi2", "space_group": "Cmcm", "property": "orbital make-up of the electronic states", "method": {"name": "r²SCAN, with Löwdin's projections of the states", "program": "our DFT code", "known_error": "In our tests on 61 crystals, our DFT code and VASP agreed within 0.05 eV on a centre and 1 point on a share nine times in ten, but another choice of orbitals often changes a share by 10 to 60% of itself, and typically moves a centre by 0.1 eV, or by 0.3 for an early metal's d and 0.7 for a metal's p."}, "notes": ["Our DFT code projects the states on free atoms' orbitals, made orthogonal by Löwdin's method, and our own script averages over energy, so counts and shares are approximate.", "A shell's centre is the mean energy of the middle 80% of its filled states, over all its element's atoms, and its marks are the means around their 10% and 90% points. Its count includes its share of the bonds, so a formally empty shell has one too.", "Energies are from the Fermi level, and states are counted down to −12 eV, or −17 for Hf 5d and Si 3p. A shell may have gaps between its marks, so its centre is a mean and needn't be a level. Weight in a distant band can pull a mark far out, and the centre too.", "Densities of states are of both spins, and are converged to about 5%, except beside narrow peaks and in dips. Those at the Fermi level are averaged over about 0.1 eV, so beside a steep edge they take in its tail.", "The rest of the states lies in shells that aren't named, such as most elements' outer s, or in no orbital, as between the atoms. Most metals' empty p shells aren't projected on, so their neighbours' counts and shares take in part of that weight.", "These states are calculated without spin–orbit coupling, which would split Hf 5d and Pt 5d."], "caution": "The crystal's structure or ground state is in some doubt; see the notes after the results.", "structure": {"cell": {"a": 3.705, "b": 17.895, "c": 3.894}, "sites": [["Hf", "4c", 0, 0.0795, 0.25], ["Pt", "4c", 0, 0.3335, 0.25], ["Si", "4c", 0, 0.4642, 0.25], ["Si", "4c", 0, 0.7467, 0.25]], "relaxed_in": "r²SCAN", "starting_structure": "a guess, made by putting other elements into a known structure and scaling its cell"}, "values": {"filled_shells": {"Hf 5d": {"electrons_per_atom": 3.2, "centre_eV": -3.03, "lower_mark_eV": -8.0, "upper_mark_eV": -0.7}, "Pt 5d": {"electrons_per_atom": 8.9, "centre_eV": -5.33, "lower_mark_eV": -7.5, "upper_mark_eV": -3.0}, "Si 3p": {"electrons_per_atom": 2.9, "centre_eV": -5.15, "lower_mark_eV": -9.5, "upper_mark_eV": -1.6}}, "states_at_the_fermi_level_per_eV_per_atom": 0.15, "mean_states_per_eV_per_atom_in_ranges_from_the_fermi_level": {"−1.5 to 0 eV": 0.32, "−0.3 to 0 eV": 0.13, "0 to 0.3 eV": 0.24, "0 to 1.5 eV": 0.37}, "shares_at_the_fermi_level_percent": {"Hf 5d": 57, "Si 3p": 19, "Pt 5d": 7, "the rest": 17}, "states_at_the_fermi_level_per_eV_per_atom_of_its_element": {"Hf 5d": 0.34, "Pt 5d": 0.043, "Si 3p": 0.056}}, "ground_state": {"method": "r²SCAN", "program": "our DFT code", "energy_above_hull_meV_per_atom": 94, "magnetic_order": "none"}, "notes_on_the_results": {"notes": ["Within 1.5 eV of the Fermi level the density of states, per eV and atom and averaged over about 0.1 eV, is highest (0.51) at the upper end of that range. Within 1.5 eV of the Fermi level it is lowest (0.13) at −0.10 eV.", "The remaining notes are on the crystal's structure and ground state.", "The crystal's relaxation moved far from the starting structure."]}, "run_times": {"this_property": ["Our DFT code, r²SCAN single point with density of states (8 atoms, 900 k-points, 5,508-point k-mesh for the density of states): 32 s on 16 vCPUs (AMD EPYC)."]}}